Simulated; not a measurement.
{"series": "Pd clusters on Ru(0001)", "what_changes": "the number of atoms", "about": "These values are gathered from the members' own records, and the series may have further members that aren't given here. A pair of members is compared in the methods that have both. The methods disagree on it if two put it in opposite orders, each by more than any stated margin, and it's otherwise too close to tell if one is within that margin. Signs are counted likewise. A percentage is null where the mean size is within the margin. Agreement between methods doesn't show that they're right.", "quantities": [{"quantity": "binding of the last atom, against a lone adatom, in eV", "methods_and_checks": ["Slab DFT in our DFT code, on the lowest flat and heaped clusters that a search with learned potentials and DFT found. Each semilocal method relaxed those, and any hybrid's or VASP's values are single points. A positive binding is a gain. One that breaks or much stretches a bond of the slab counts as reacted, and is used only where no other was found, or where most clusters react. A cluster is heaped if an atom sits on top of others, or stands over 1.2 Å above one and clearly further from the slab, so an upright one counts. Any other is called flat, and can be tilted, puckered or even three-dimensional. Either may be a saddle. This method missed our own marks against measurements. In r²SCAN+rVV10, dimers' binding on metals had a median error of 47% (0.09 eV; always guessing the measured median gives 34%), too strong in 6 of 14, with the right sign in 10 of 11 changes over 0.1 eV. Lone atoms' binding, nearly all on metals, had a median error of 26% (0.53 eV; always guessing the measured median gives 15%), too strong in 21 of 26, with the right sign in 48 of 62 changes over 0.1 eV. Whether the flat cluster of six is the lower gave the observed wetting in 50 of 59 pairs, and wrongly said 'wets' in 9 and 'does not wet' in 0, while guessing that metals alone are wetted gets 50. No nitride, silica or passivated face was among these. The search can miss a form's lowest cluster, and the slab, its mesh or a sheet's cell can be too small. A search of twice the effort from another seed, on 25 random pairs whose surface mostly stays intact, ended over 0.1 eV lower for 8 of 129 structures and as much higher for 1 (by at most 1.2 eV, or 11% of that one's binding against free atoms). It found 6 forms that the first hadn't, and missed 3. With a denser mesh (and a metal one layer thicker) or a wider sheet, the binding per atom of 12 clusters of four against free atoms moved by at most 0.09 eV (2%). Heaped less flat moved by at most 0.11 eV (10% of its mean size), but for one case whose new search missed the lowest heap, by 2.0 eV."], "members": [{"member": "2 atoms", "note": "Its own record lists doubts.", "r²SCAN+rVV10": 0.23, "RPBE": 0.14, "PBEsol": 0.25}, {"member": "3 atoms", "note": "Its own record lists doubts.", "r²SCAN+rVV10": 0.42, "RPBE": 0.26, "PBEsol": 0.46}, {"member": "4 atoms", "note": "Its own record lists doubts.", "r²SCAN+rVV10": 0.4, "RPBE": 0.23, "PBEsol": 0.42}, {"member": "5 atoms", "note": "Its own record lists doubts.", "r²SCAN+rVV10": 0.53, "RPBE": 0.33, "PBEsol": 0.56}, {"member": "6 atoms", "note": "Its own record lists doubts.", "r²SCAN+rVV10": 0.6, "RPBE": 0.38, "PBEsol": 0.63}], "agreement": {"margin": 0.05, "all methods": {"on_each_member's_sign": {"agree": 5, "disagree": 0}, "on_each_pair's_order": {"agree": 8, "disagree": 0, "too_close_to_tell": 2}}, "RPBE against r²SCAN+rVV10": {"on_each_member's_sign": {"agree": 5, "disagree": 0}, "on_each_pair's_order": {"agree": 8, "disagree": 0, "too_close_to_tell": 2}, "mean_difference": -0.168, "mean_absolute_difference_as_percent_of_the_mean_size": 38.5, "mean_absolute_difference_in_changes_between_members_as_percent_of_their_mean_size": 34.5}, "PBEsol against r²SCAN+rVV10": {"on_each_member's_sign": {"agree": 5, "disagree": 0}, "on_each_pair's_order": {"agree": 9, "disagree": 0, "too_close_to_tell": 1}, "mean_difference": 0.028, "mean_absolute_difference_as_percent_of_the_mean_size": 6.4, "mean_absolute_difference_in_changes_between_members_as_percent_of_their_mean_size": 5.7}}}, {"quantity": "energy per atom over the bulk metal, in eV", "methods_and_checks": ["Slab DFT in our DFT code, on the lowest flat and heaped clusters that a search with learned potentials and DFT found. Each semilocal method relaxed those, and any hybrid's or VASP's values are single points. A positive binding is a gain. One that breaks or much stretches a bond of the slab counts as reacted, and is used only where no other was found, or where most clusters react. A cluster is heaped if an atom sits on top of others, or stands over 1.2 Å above one and clearly further from the slab, so an upright one counts. Any other is called flat, and can be tilted, puckered or even three-dimensional. Either may be a saddle. This method missed our own marks against measurements. In r²SCAN+rVV10, dimers' binding on metals had a median error of 47% (0.09 eV; always guessing the measured median gives 34%), too strong in 6 of 14, with the right sign in 10 of 11 changes over 0.1 eV. Lone atoms' binding, nearly all on metals, had a median error of 26% (0.53 eV; always guessing the measured median gives 15%), too strong in 21 of 26, with the right sign in 48 of 62 changes over 0.1 eV. Whether the flat cluster of six is the lower gave the observed wetting in 50 of 59 pairs, and wrongly said 'wets' in 9 and 'does not wet' in 0, while guessing that metals alone are wetted gets 50. No nitride, silica or passivated face was among these. The search can miss a form's lowest cluster, and the slab, its mesh or a sheet's cell can be too small. A search of twice the effort from another seed, on 25 random pairs whose surface mostly stays intact, ended over 0.1 eV lower for 8 of 129 structures and as much higher for 1 (by at most 1.2 eV, or 11% of that one's binding against free atoms). It found 6 forms that the first hadn't, and missed 3. With a denser mesh (and a metal one layer thicker) or a wider sheet, the binding per atom of 12 clusters of four against free atoms moved by at most 0.09 eV (2%). Heaped less flat moved by at most 0.11 eV (10% of its mean size), but for one case whose new search missed the lowest heap, by 2.0 eV."], "members": [{"member": "2 atoms", "note": "Its own record lists doubts.", "r²SCAN+rVV10": 0.22, "RPBE": -0.05, "PBEsol": 0.21}, {"member": "3 atoms", "note": "Its own record lists doubts.", "r²SCAN+rVV10": 0.12, "RPBE": -0.11, "PBEsol": 0.1}, {"member": "4 atoms", "note": "Its own record lists doubts.", "r²SCAN+rVV10": 0.07, "RPBE": -0.13, "PBEsol": 0.05}, {"member": "5 atoms", "note": "Its own record lists doubts.", "r²SCAN+rVV10": 0.02, "RPBE": -0.17, "PBEsol": 0.0}, {"member": "6 atoms", "note": "Its own record lists doubts.", "r²SCAN+rVV10": -0.03, "RPBE": -0.2, "PBEsol": -0.05}], "agreement": {"margin": 0.04, "all methods": {"on_each_member's_sign": {"agree": 0, "disagree": 3, "too_close_to_tell": 2}, "on_each_pair's_order": {"agree": 7, "disagree": 0, "too_close_to_tell": 3}}, "RPBE against r²SCAN+rVV10": {"on_each_member's_sign": {"agree": 0, "disagree": 3, "too_close_to_tell": 2}, "on_each_pair's_order": {"agree": 7, "disagree": 0, "too_close_to_tell": 3}, "mean_difference": -0.212, "mean_absolute_difference_as_percent_of_the_mean_size": 230.4, "mean_absolute_difference_in_changes_between_members_as_percent_of_their_mean_size": 40.0}, "PBEsol against r²SCAN+rVV10": {"on_each_member's_sign": {"agree": 3, "disagree": 0, "too_close_to_tell": 2}, "on_each_pair's_order": {"agree": 10, "disagree": 0}, "mean_difference": -0.018, "mean_absolute_difference_as_percent_of_the_mean_size": 19.6, "mean_absolute_difference_in_changes_between_members_as_percent_of_their_mean_size": 3.3}}}, {"quantity": "heaped less flat, for the whole cluster (positive if flat is lower), in eV", "methods_and_checks": ["Slab DFT in our DFT code, on the lowest flat and heaped clusters that a search with learned potentials and DFT found. Each semilocal method relaxed those, and any hybrid's or VASP's values are single points. A positive binding is a gain. One that breaks or much stretches a bond of the slab counts as reacted, and is used only where no other was found, or where most clusters react. A cluster is heaped if an atom sits on top of others, or stands over 1.2 Å above one and clearly further from the slab, so an upright one counts. Any other is called flat, and can be tilted, puckered or even three-dimensional. Either may be a saddle. This method missed our own marks against measurements. In r²SCAN+rVV10, dimers' binding on metals had a median error of 47% (0.09 eV; always guessing the measured median gives 34%), too strong in 6 of 14, with the right sign in 10 of 11 changes over 0.1 eV. Lone atoms' binding, nearly all on metals, had a median error of 26% (0.53 eV; always guessing the measured median gives 15%), too strong in 21 of 26, with the right sign in 48 of 62 changes over 0.1 eV. Whether the flat cluster of six is the lower gave the observed wetting in 50 of 59 pairs, and wrongly said 'wets' in 9 and 'does not wet' in 0, while guessing that metals alone are wetted gets 50. No nitride, silica or passivated face was among these. The search can miss a form's lowest cluster, and the slab, its mesh or a sheet's cell can be too small. A search of twice the effort from another seed, on 25 random pairs whose surface mostly stays intact, ended over 0.1 eV lower for 8 of 129 structures and as much higher for 1 (by at most 1.2 eV, or 11% of that one's binding against free atoms). It found 6 forms that the first hadn't, and missed 3. With a denser mesh (and a metal one layer thicker) or a wider sheet, the binding per atom of 12 clusters of four against free atoms moved by at most 0.09 eV (2%). Heaped less flat moved by at most 0.11 eV (10% of its mean size), but for one case whose new search missed the lowest heap, by 2.0 eV."], "members": [{"member": "4 atoms", "note": "Its own record lists doubts.", "r²SCAN+rVV10": 1.65, "RPBE": 1.31, "PBEsol": 1.61}, {"member": "5 atoms", "note": "Its own record lists doubts.", "r²SCAN+rVV10": 1.45, "RPBE": 1.18, "PBEsol": 1.44}, {"member": "6 atoms", "note": "Its own record lists doubts.", "r²SCAN+rVV10": 1.59, "RPBE": 1.28, "PBEsol": 1.56}], "agreement": {"margin": 0.05, "all methods": {"on_each_member's_sign": {"agree": 3, "disagree": 0}, "on_each_pair's_order": {"agree": 2, "disagree": 0, "too_close_to_tell": 1}}, "RPBE against r²SCAN+rVV10": {"on_each_member's_sign": {"agree": 3, "disagree": 0}, "on_each_pair's_order": {"agree": 2, "disagree": 0, "too_close_to_tell": 1}, "mean_difference": -0.307, "mean_absolute_difference_as_percent_of_the_mean_size": 19.6, "mean_absolute_difference_in_changes_between_members_as_percent_of_their_mean_size": 35.0}, "PBEsol against r²SCAN+rVV10": {"on_each_member's_sign": {"agree": 3, "disagree": 0}, "on_each_pair's_order": {"agree": 2, "disagree": 0, "too_close_to_tell": 1}, "mean_difference": -0.0267, "mean_absolute_difference_as_percent_of_the_mean_size": 1.7, "mean_absolute_difference_in_changes_between_members_as_percent_of_their_mean_size": 15.0}}}]}